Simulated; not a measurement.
{"formula": "ScTa6C3S6", "space_group": "C2/m", "property": "orbital make-up of the electronic states", "method": {"name": "r²SCAN, with Löwdin's projections of the states", "program": "our DFT code", "known_error": "In our tests on 61 crystals, our DFT code and VASP agreed within 0.05 eV on a centre and 1 point on a share nine times in ten, but another choice of orbitals often changes a share by 10 to 60% of itself, and typically moves a centre by 0.1 eV, or by 0.3 for an early metal's d and 0.7 for a metal's p."}, "notes": ["Our DFT code projects the states on free atoms' orbitals, made orthogonal by Löwdin's method, and our own script averages over energy, so counts and shares are approximate.", "A shell's centre is the mean energy of the middle 80% of its filled states, over all its element's atoms, and its marks are the means around their 10% and 90% points. Its count includes its share of the bonds, so a formally empty shell has one too.", "Energies are from the Fermi level, and states are counted down to −17 eV. A shell may have gaps between its marks, so its centre is a mean and needn't be a level. Weight in a distant band can pull a mark far out, and the centre too.", "Densities of states are of both spins, and are converged to about 5%, except beside narrow peaks and in dips. Those at the Fermi level are averaged over about 0.1 eV, so beside a steep edge they take in its tail.", "The rest of the states lies in shells that aren't named, such as most elements' outer s, or in no orbital, as between the atoms. Most metals' empty p shells aren't projected on, so their neighbours' counts and shares take in part of that weight.", "The d shell of Sc is wide enough to take in part of the neighbours' states, so its weight in the filled states and at the Fermi level can be too high.", "These states are calculated without spin–orbit coupling, which would split Ta 5d."], "structure": {"cell": {"a": 5.765, "b": 9.983, "c": 9.083, "beta": 102.24}, "sites": [["Sc", "2a", 0, 0, 0], ["Ta", "4i", 0.125, 0, 0.3759], ["Ta", "8j", 0.1248, 0.3335, 0.3738], ["C", "2d", 0, 0.5, 0.5], ["C", "4h", 0, 0.1681, 0.5], ["S", "4i", 0.2735, 0, 0.8128], ["S", "8j", 0.2303, 0.1679, 0.188]], "relaxed_in": "r²SCAN", "starting_structure": "a guess, made by putting other elements into another crystal's structure, and relaxing or resizing it with learned potentials"}, "values": {"filled_shells": {"Sc 3d": {"electrons_per_atom": 1.7, "centre_eV": null, "lower_mark_eV": null, "upper_mark_eV": -0.7}, "Ta 5d": {"electrons_per_atom": 3.8, "centre_eV": null, "lower_mark_eV": null, "upper_mark_eV": -0.9}, "C 2p": {"electrons_per_atom": 3.4, "centre_eV": -5.24, "lower_mark_eV": -7.3, "upper_mark_eV": -3.0}, "S 3p": {"electrons_per_atom": 4.6, "centre_eV": -4.51, "lower_mark_eV": -6.6, "upper_mark_eV": -2.4}}, "states_at_the_fermi_level_per_eV_per_atom": 0.24, "mean_states_per_eV_per_atom_in_ranges_from_the_fermi_level": {"−1.5 to 0 eV": 0.23, "−0.3 to 0 eV": 0.25, "0 to 0.3 eV": 0.22, "0 to 1.5 eV": 0.42}, "shares_at_the_fermi_level_percent": {"Ta 5d": 68, "S 3p": 14, "Sc 3d": 10, "C 2p": 4, "the rest": 4}, "states_at_the_fermi_level_per_eV_per_atom_of_its_element": {"Sc 3d": 0.37, "Ta 5d": 0.43, "C 2p": 0.052, "S 3p": 0.09}}, "ground_state": {"method": "r²SCAN", "program": "our DFT code", "energy_above_hull_meV_per_atom": 18, "magnetic_order": "none"}, "notes_on_the_results": {"notes": ["Part of Sc 3d lies far down, among the s bands, which pull its lower mark down to −11.0 eV, and can pull its centre too, which comes out at −4.45 eV, so neither is given as a value.", "Part of Ta 5d lies far down, among the s bands, which pull its lower mark down to −10.6 eV, and can pull its centre too, which comes out at −4.52 eV, so neither is given as a value.", "Within 1.5 eV of the Fermi level the density of states, per eV and atom and averaged over about 0.1 eV, is highest (0.60) at +1.45 eV. Within 1.5 eV of the Fermi level it is lowest (0.14) at −0.90 eV."]}, "run_times": {"this_property": ["Our DFT code, r²SCAN single point with density of states (16 atoms, 196 k-points, 1,568-point k-mesh for the density of states): 55 s on 16 vCPUs (AMD EPYC)."]}}